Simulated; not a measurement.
{"material": "P6₃mc AlN(10-10) on Pnma SrCaSi(100)", "family": "junctions of semiconductors and insulators", "design": {"substrate": "SrCaSi", "film": "AlN", "fit": 1}, "method": "One abrupt interface between two stoichiometric slabs in vacuum, at 0 K, with the film strained to the substrate. Indices are on the axes of each space group's standard setting. Each crystal was relaxed beforehand in r²SCAN+rVV10 in VASP. The learned potential PET-MAD ranked its faces and endings, and with D3 chose the arrangement, and but for magnetic metals and some other magnets set the film's thinning and inner displacements and each slab's far face, which DFT holds as they are. r²SCAN+rVV10 in our DFT code (PAW, 480 eV, dipole correction) relaxed up to 6 Å on each side of the interface, and the same atoms of each slab alone, for up to three pairs of endings. The values are those of the pair with the highest work of separation less the cost of its two cuts, which is the potential's less what the bare slabs gain in DFT. Band edges are those of the unstrained bulk crystals in HSE06, plus any spin–orbit shift from r²SCAN in VASP, lined up by the atoms' potentials in each slab's middle, and followed to the interface along any field there.", "check_against_measurements": {"summary": "The valence offsets were compared with published measurements on 103 pairs, whatever face was measured, and the conduction offsets on 40, many of them derived from measured gaps. They were 0.91 and 0.93 eV off (root mean square). Half of the valence offsets were within 0.38 eV, but 19 missed by over 1 eV, and the worst by 3.9 eV. Sorted afterwards, those with a face that is said to be made neutral by a partly filled plane, or with a warning of a field, did no better than predicting no change, and those with a gap of over 6 eV were about 1.2 eV off. The work and the dipole are unchecked. About a fifth of the library was added after this comparison: most of its magnets, ordered alloys and semimetals, every crystal of over 24 atoms, and those with Pr, Nd or a noble gas.", "properties": {"valence offset": {"bar": "missed, with a mean error in a change of 0.92 eV, against a bar of 0.35 and 1.76 for predicting no change", "least_change_taken_as_resolved": "0.95 eV"}, "conduction offset": {"bar": "missed, with a mean error in a change of 0.70 eV, against a bar of 0.35 and 1.42 for predicting no change", "least_change_taken_as_resolved": "0.95 eV"}}}, "warnings": ["Nothing tests how far the two crystals would react in time, or whether this interface could be grown. Other faces, endings or oxygen contents can give very different values."], "substrate": {"formula": "SrCaSi", "space_group": "Pnma", "lattice_lengths_A": [8.066, 4.911, 9.105], "face": "(100)", "cells_in_the_ending": 1, "outer_planes_before_relaxing": "Sr, Ca at 1.0 Å, Si₂ at 1.8 Å, Ca at 2.7 Å", "on_the_relaxed_bare_face": "each element's outermost atom lies at a depth of 0.0 Å for Sr, 0.6 Å for Ca and 1.3 Å for Si", "hse06_gap_eV": 0.84, "r2scan_rvv10_gap_without_spin_orbit_coupling_eV": 0.67, "spin_orbit_coupling_included": true, "bare_ionisation_energy_eV": 2.45, "bare_electron_affinity_eV": 1.61}, "film": {"formula": "AlN", "space_group": "P6_3mc", "lattice_lengths_A": [3.102, 3.102, 4.972], "face": "(10-10)", "cells_in_the_ending": 1, "outer_planes_before_relaxing": "AlN, AlN at 0.9 Å, AlN at 2.7 Å", "on_the_relaxed_bare_face": "each element's outermost atom lies at a depth of 0.0 Å for N and 0.2 Å for Al", "note": "The lattice lengths are the unstrained crystal's, and the bare levels the strained film's.", "hse06_gap_eV": 5.64, "r2scan_rvv10_gap_without_spin_orbit_coupling_eV": 4.88, "spin_orbit_coupling_included": false, "bare_ionisation_energy_eV": 6.81, "bare_electron_affinity_eV": 1.17}, "fit": "3 cells of AlN(10-10) on 1 of SrCaSi(100), with [0001] along [010], in 44.7 Å² and 120 atoms; the film is strained by −1.2% and −2.1% in the plane and +1.1% along its normal", "values": {"valence_offset_eV": -3.1, "conduction_offset_eV": 1.7, "work_of_separation_J_per_m2": 1.69, "shortest_distance_across_A": 2.38, "interface_dipole_eV": 1.26, "alignment": "straddling (type I), with the lower conduction edge in SrCaSi and the higher valence edge in SrCaSi"}, "standard_errors": {}, "definitions": {"valence_offset_eV": "The film's valence edge less the substrate's.", "conduction_offset_eV": "The film's conduction edge less the substrate's.", "work_of_separation_J_per_m2": "The energy to part the interface into two relaxed slabs, with the film still strained.", "shortest_distance_across_A": "The shortest distance between an atom of the substrate and one of the film.", "interface_dipole_eV": "How far joining raises the film's levels against the substrate's, from where a common vacuum level puts them."}, "search": ["the learned potential PET-MAD, with D3's dispersion, relaxed 32 placings, and has a work of separation of 1.77 J/m² for this one", "SrCaSi ends, before relaxing and in one cell of its face, in Sr, Ca at 1.0 Å, Si₂ at 1.8 Å, Ca at 2.7 Å", "AlN ends, before relaxing and in one cell of its face, in AlN, AlN at 0.9 Å, AlN at 2.7 Å"], "other_endings": [], "bonding": "shortest distance across 2.38 Å (N–Ca, the film's atom first); contacts within 1.17 times their covalent radii and 0.7 Å of both atoms' shortest: N–Ca 4.5 per nm² at 2.38–2.86 Å, N–Sr 4.5 per nm² at 2.48–2.67 Å, Al–Sr 2.2 per nm² at 3.00 Å, Al–Ca 2.2 per nm² at 3.06 Å", "structure": {"cell_A": [[4.911, 0.0, 0.0], [0.0, 9.105, 0.0], [0.0, 0.0, 56.0]], "symbols": "Sr Ca Si Si Ca Sr Sr Ca Si Si Ca Sr Sr Ca Si Si Ca Sr Sr Ca Si Si Ca Sr Sr Ca Si Si Ca Sr Sr Ca Si Si Ca Sr Al N Al N Al N Al N Al N Al N Al N Al N Al N Al N Al N Al N Al N Al N Al N Al N Al N Al N Al N Al N Al N Al N Al N Al N Al N Al N Al N Al N Al N Al N Al N Al N Al N Al N Al N Al N Al N Al N Al N Al N Al N Al N", "substrate_atoms": 36, "positions_from_the_learned_potential_A": [[1.23, 7.4, 6.85], [1.22, 3.65, 7.48], [3.68, 5.57, 8.1], [1.23, 0.95, 8.67], [3.68, 8.55, 9.25], [3.68, 2.92, 10.21], [1.23, 6.2, 10.58], [1.23, 0.66, 11.66], [3.68, 8.14, 12.29], [1.23, 3.59, 12.57], [3.68, 5.23, 13.26], [3.68, 1.63, 14.27], [1.23, 7.47, 14.62], [1.23, 3.88, 15.64], [3.68, 5.52, 16.33], [1.23, 0.97, 16.6], [3.68, 8.43, 17.29], [3.68, 2.92, 18.31], [1.23, 6.19, 18.65], [1.23, 0.67, 19.67], [3.68, 8.14, 20.36], [1.23, 3.59, 20.63], [3.68, 5.23, 21.32], [3.68, 1.63, 22.34], [1.23, 7.47, 22.69], [1.23, 3.88, 23.71], [3.68, 5.52, 24.39], [1.23, 0.97, 24.67], [3.68, 8.39, 25.32], [3.69, 2.89, 26.37], [1.22, 6.1, 26.93], [1.22, 0.46, 27.72], [3.69, 8.03, 28.21], [1.19, 3.53, 29.04], [3.64, 5.36, 29.9], [3.6, 1.75, 29.96], [3.32, 4.99, 48.93], [1.58, 4.99, 49.15], [1.02, 3.47, 48.33], [4.05, 3.47, 48.25], [3.43, 3.48, 46.42], [1.57, 3.48, 46.46], [1.0, 1.96, 45.55], [4.03, 1.96, 45.53], [3.45, 4.99, 43.74], [1.57, 4.99, 43.75], [0.99, 3.48, 42.82], [4.02, 3.48, 42.82], [3.45, 3.48, 41.03], [1.57, 3.48, 41.04], [0.99, 1.96, 40.11], [4.02, 1.96, 40.1], [3.45, 4.99, 38.31], [1.57, 4.99, 38.32], [0.99, 3.48, 37.39], [4.02, 3.48, 37.39], [3.45, 3.48, 35.63], [1.57, 3.48, 35.6], [0.98, 1.98, 34.69], [4.02, 1.97, 34.7], [3.45, 4.95, 32.9], [1.56, 4.96, 32.85], [0.95, 3.49, 31.79], [3.99, 3.48, 31.93], [3.32, 8.03, 48.93], [1.58, 8.03, 49.15], [1.02, 6.51, 48.33], [4.05, 6.51, 48.25], [3.43, 6.51, 46.42], [1.57, 6.51, 46.46], [1.0, 4.99, 45.55], [4.03, 4.99, 45.53], [3.45, 8.03, 43.74], [1.57, 8.03, 43.75], [0.99, 6.51, 42.82], [4.02, 6.51, 42.82], [3.45, 6.51, 41.03], [1.57, 6.51, 41.04], [0.99, 4.99, 40.11], [4.02, 4.99, 40.1], [3.45, 8.03, 38.31], [1.57, 8.03, 38.32], [0.99, 6.51, 37.39], [4.02, 6.51, 37.39], [3.45, 6.51, 35.6], [1.57, 6.5, 35.59], [0.98, 4.97, 34.69], [4.02, 4.99, 34.68], [3.44, 8.02, 32.81], [1.56, 8.02, 32.87], [0.85, 6.49, 32.21], [3.99, 6.47, 31.95], [3.32, 1.96, 48.93], [1.58, 1.96, 49.15], [1.02, 0.44, 48.33], [4.05, 0.44, 48.25], [3.43, 0.44, 46.42], [1.57, 0.44, 46.46], [1.0, 8.03, 45.55], [4.03, 8.03, 45.53], [3.45, 1.96, 43.74], [1.57, 1.96, 43.75], [0.99, 0.44, 42.82], [4.02, 0.44, 42.82], [3.45, 0.44, 41.03], [1.57, 0.44, 41.04], [0.99, 8.03, 40.11], [4.02, 8.03, 40.1], [3.45, 1.96, 38.31], [1.57, 1.96, 38.32], [0.99, 0.44, 37.39], [4.02, 0.44, 37.39], [3.45, 0.44, 35.6], [1.57, 0.45, 35.58], [0.97, 8.03, 34.73], [4.01, 8.02, 34.65], [3.45, 2.01, 32.94], [1.57, 2.0, 32.85], [0.87, 0.46, 32.21], [4.01, 0.48, 32.04]], "relaxed_positions_A": [[1.23, 7.4, 6.85], [1.22, 3.65, 7.48], [3.68, 5.57, 8.1], [1.23, 0.95, 8.67], [3.68, 8.55, 9.25], [3.68, 2.92, 10.21], [1.23, 6.2, 10.58], [1.23, 0.66, 11.66], [3.68, 8.14, 12.29], [1.23, 3.59, 12.57], [3.68, 5.23, 13.26], [3.68, 1.63, 14.27], [1.23, 7.47, 14.62], [1.23, 3.88, 15.64], [3.68, 5.52, 16.33], [1.23, 0.97, 16.6], [3.68, 8.43, 17.29], [3.68, 2.92, 18.31], [1.23, 6.19, 18.65], [1.23, 0.67, 19.67], [3.68, 8.14, 20.36], [1.23, 3.59, 20.63], [3.68, 5.23, 21.32], [3.68, 1.63, 22.34], [1.23, 7.47, 22.69], [1.23, 3.88, 23.71], [3.68, 5.52, 24.39], [1.23, 0.97, 24.67], [3.67, 8.38, 25.31], [3.67, 2.9, 26.34], [1.22, 6.09, 26.94], [1.19, 0.46, 27.73], [3.63, 8.04, 28.22], [1.23, 3.54, 29.07], [3.68, 5.4, 29.86], [3.64, 1.73, 29.94], [3.35, 4.98, 48.93], [1.61, 4.98, 49.15], [1.05, 3.46, 48.33], [4.08, 3.46, 48.25], [3.46, 3.46, 46.41], [1.6, 3.47, 46.46], [1.03, 1.95, 45.55], [4.06, 1.95, 45.53], [3.48, 4.98, 43.74], [1.6, 4.98, 43.75], [1.02, 3.47, 42.82], [4.05, 3.47, 42.82], [3.48, 3.47, 41.03], [1.6, 3.47, 41.04], [1.02, 1.95, 40.11], [4.05, 1.95, 40.1], [3.48, 4.98, 38.31], [1.6, 4.98, 38.32], [1.02, 3.47, 37.39], [4.05, 3.47, 37.38], [3.48, 3.47, 35.61], [1.6, 3.47, 35.61], [1.02, 1.97, 34.68], [4.06, 1.96, 34.71], [3.5, 4.94, 32.88], [1.61, 4.96, 32.86], [0.99, 3.48, 31.79], [4.04, 3.46, 31.93], [3.35, 8.02, 48.93], [1.61, 8.02, 49.15], [1.05, 6.5, 48.33], [4.08, 6.5, 48.25], [3.46, 6.5, 46.41], [1.6, 6.5, 46.46], [1.03, 4.98, 45.55], [4.06, 4.98, 45.53], [3.48, 8.02, 43.74], [1.6, 8.02, 43.75], [1.02, 6.5, 42.82], [4.05, 6.5, 42.82], [3.48, 6.5, 41.03], [1.6, 6.5, 41.04], [1.02, 4.98, 40.11], [4.05, 4.98, 40.1], [3.48, 8.02, 38.31], [1.6, 8.02, 38.32], [1.02, 6.5, 37.39], [4.05, 6.5, 37.38], [3.48, 6.5, 35.59], [1.6, 6.49, 35.59], [1.02, 4.96, 34.67], [4.05, 4.98, 34.68], [3.5, 8.01, 32.79], [1.61, 8.01, 32.87], [0.93, 6.48, 32.13], [4.06, 6.46, 31.95], [3.35, 1.95, 48.93], [1.61, 1.95, 49.15], [1.05, 0.43, 48.33], [4.08, 0.43, 48.25], [3.46, 0.43, 46.41], [1.6, 0.43, 46.46], [1.03, 8.02, 45.55], [4.06, 8.02, 45.53], [3.48, 1.95, 43.74], [1.6, 1.95, 43.75], [1.02, 0.43, 42.82], [4.05, 0.43, 42.82], [3.48, 0.43, 41.03], [1.6, 0.43, 41.04], [1.02, 8.02, 40.11], [4.05, 8.02, 40.1], [3.48, 1.95, 38.31], [1.6, 1.95, 38.32], [1.02, 0.43, 37.39], [4.05, 0.43, 37.38], [3.49, 0.42, 35.59], [1.6, 0.44, 35.59], [1.01, 8.02, 34.7], [4.05, 8.01, 34.65], [3.5, 2.0, 32.92], [1.62, 1.99, 32.86], [0.94, 0.45, 32.15], [4.07, 0.47, 32.04]], "largest_force_eV_per_A": 0.076}, "run_times": ["structure search with the learned potential PET-MAD and D3 (120 atoms): 233 s on 16 vCPUs (AMD EPYC).", "r²SCAN+rVV10 potentials and edges of a bulk crystal in our DFT code, 2 runs (4 to 12 atoms): 4 to 6 s each on 16 vCPUs (AMD EPYC).", "HSE06 band edges of a bulk crystal in our DFT code, 2 runs (4 to 12 atoms): 8 to 9 s each on 16 vCPUs (AMD EPYC, Intel Xeon).", "r²SCAN+rVV10 relaxation of a slab in our DFT code, 3 runs (36 to 120 atoms): 48 to 374 s each on 16 vCPUs (AMD EPYC, Intel Xeon).", "r²SCAN+rVV10 single point of a slab in our DFT code, 3 runs (36 to 120 atoms): 24 to 153 s each on 16 vCPUs (AMD EPYC, Intel Xeon)."]}